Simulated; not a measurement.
{"series": "Pairs of an interstitial H with a defect on a site of Al in θ-Al2O3, at the charge +2", "what_changes": "the partner", "about": "These values are gathered from the members' own records, and the series may have further members that aren't given here. A pair of members is compared in the methods that have both. The methods disagree on it if two put it in opposite orders, each by more than any stated margin, and it's otherwise too close to tell if one is within that margin. Signs are counted likewise. A percentage is null where the mean size is within the margin. Agreement between methods doesn't show that they're right.", "quantities": [{"quantity": "the relaxation volume with the Fermi level tied to the conduction band's edge, in Å³", "methods_and_checks": ["Plane-wave PAW DFT, from supercells' stresses, with each method on its own lattice. Against measurements, and as a share of their mean size, HSE06 missed the volumes of 12 dopants in Si, Ge, GaAs and diamond by 20% on average, the pressure shifts of 16 levels in Si, Ge, GaAs and InP by 19%, and the traceless dipoles of 6 defects in Si and diamond by 26%, with every clear sign right. Most of those levels' shifts are largely the band's own. No other host was checked, and so no oxide or nitride."], "members": [{"member": "Hf on a site of Al", "note": "In the search this pair lay above its separated parts at every Fermi level, so it isn't bound, and would last only while they can't move.", "HSE06": 29.2, "DD-r²SCAN": 29.0, "r²SCAN": 28.8}, {"member": "Si on a site of Al", "note": "In the search this pair lay above its separated parts at every Fermi level, so it isn't bound, and would last only while they can't move.", "HSE06": 16.0, "DD-r²SCAN": 15.8, "r²SCAN": 15.7}], "agreement": {"margin": 0.7, "all methods": {"on_each_member's_sign": {"agree": 2, "disagree": 0}, "on_each_pair's_order": {"agree": 1, "disagree": 0}}, "DD-r²SCAN against HSE06": {"on_each_member's_sign": {"agree": 2, "disagree": 0}, "on_each_pair's_order": {"agree": 1, "disagree": 0}, "mean_difference": -0.2, "mean_absolute_difference_as_percent_of_the_mean_size": 0.9, "mean_absolute_difference_in_changes_between_members_as_percent_of_their_mean_size": 0.0}, "r²SCAN against HSE06": {"on_each_member's_sign": {"agree": 2, "disagree": 0}, "on_each_pair's_order": {"agree": 1, "disagree": 0}, "mean_difference": -0.35, "mean_absolute_difference_as_percent_of_the_mean_size": 1.5, "mean_absolute_difference_in_changes_between_members_as_percent_of_their_mean_size": 0.8}}}]}